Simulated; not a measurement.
{"series": "Competing phases: perovskite ASnO₃, stress-free", "what_changes": "A", "about": "These values are gathered from the members' own records, and the series may have further members that aren't given here. A pair of members is compared in the methods that have both. The methods disagree on it if two put it in opposite orders, each by more than any stated margin, and it's otherwise too close to tell if one is within that margin. Signs are counted likewise. A percentage is null where the mean size is within the margin. Agreement between methods doesn't show that they're right.", "quantities": [{"quantity": "the ilmenite-type phase's energy over the perovskite one's, in meV per formula unit", "methods_and_checks": ["DFT in VASP at 0 K, in small ordered cells, from structures that the learned potential PET-MAD proposed. Each functional has its own relaxations, but for HSE06, which is on the r²SCAN+rVV10 structures. For such cells it has no check against measurements."], "members": [{"member": "Ba", "r²SCAN+rVV10": 663.8, "PBEsol": 428.9, "LDA": 556.6, "HSE06": 448.6}, {"member": "Ca", "r²SCAN+rVV10": 112.9, "PBEsol": 2.0, "LDA": 63.8, "HSE06": -1.8}, {"member": "Cd", "r²SCAN+rVV10": 9.9, "PBEsol": -81.8, "LDA": -33.9, "HSE06": -110.3}, {"member": "Pb", "r²SCAN+rVV10": -38.4, "PBEsol": -160.2, "LDA": -46.9, "HSE06": -355.8}, {"member": "Sr", "r²SCAN+rVV10": 385.1, "PBEsol": 213.6, "LDA": 304.3, "HSE06": 222.1}], "agreement": {"margin": 1.5, "all methods": {"on_each_member's_sign": {"agree": 3, "disagree": 2}, "on_each_pair's_order": {"agree": 10, "disagree": 0}}, "PBEsol against r²SCAN+rVV10": {"on_each_member's_sign": {"agree": 4, "disagree": 1}, "on_each_pair's_order": {"agree": 10, "disagree": 0}, "mean_difference": -146.0, "mean_absolute_difference_as_percent_of_the_mean_size": 60.4, "mean_absolute_difference_in_changes_between_members_as_percent_of_their_mean_size": 19.5}, "LDA against r²SCAN+rVV10": {"on_each_member's_sign": {"agree": 4, "disagree": 1}, "on_each_pair's_order": {"agree": 10, "disagree": 0}, "mean_difference": -57.9, "mean_absolute_difference_as_percent_of_the_mean_size": 23.9, "mean_absolute_difference_in_changes_between_members_as_percent_of_their_mean_size": 13.2}, "HSE06 against r²SCAN+rVV10": {"on_each_member's_sign": {"agree": 3, "disagree": 2}, "on_each_pair's_order": {"agree": 10, "disagree": 0}, "mean_difference": -186.0, "mean_absolute_difference_as_percent_of_the_mean_size": 76.9, "mean_absolute_difference_in_changes_between_members_as_percent_of_their_mean_size": 28.1}}}, {"quantity": "the 4H hexagonal phase's energy over the perovskite one's, in meV per formula unit", "methods_and_checks": ["DFT in VASP at 0 K, in small ordered cells, from structures that the learned potential PET-MAD proposed. Each functional has its own relaxations, but for HSE06, which is on the r²SCAN+rVV10 structures. For such cells it has no check against measurements."], "members": [{"member": "Ba", "r²SCAN+rVV10": 426.3, "PBEsol": 341.8, "LDA": 436.6, "HSE06": 346.1}, {"member": "Ca", "r²SCAN+rVV10": 518.5, "PBEsol": 386.2, "LDA": 474.4, "HSE06": 383.0}, {"member": "Cd", "r²SCAN+rVV10": 400.6, "PBEsol": 276.9, "LDA": 347.5, "HSE06": 256.3}, {"member": "Pb", "r²SCAN+rVV10": 360.8, "PBEsol": 248.6, "LDA": 328.6, "HSE06": 203.2}, {"member": "Sr", "r²SCAN+rVV10": 567.8, "PBEsol": 431.4, "LDA": 530.7, "HSE06": 435.9}], "agreement": {"margin": 1.5, "all methods": {"on_each_member's_sign": {"agree": 5, "disagree": 0}, "on_each_pair's_order": {"agree": 10, "disagree": 0}}, "PBEsol against r²SCAN+rVV10": {"on_each_member's_sign": {"agree": 5, "disagree": 0}, "on_each_pair's_order": {"agree": 10, "disagree": 0}, "mean_difference": -118.0, "mean_absolute_difference_as_percent_of_the_mean_size": 25.9, "mean_absolute_difference_in_changes_between_members_as_percent_of_their_mean_size": 23.3}, "LDA against r²SCAN+rVV10": {"on_each_member's_sign": {"agree": 5, "disagree": 0}, "on_each_pair's_order": {"agree": 10, "disagree": 0}, "mean_difference": -31.2, "mean_absolute_difference_as_percent_of_the_mean_size": 7.8, "mean_absolute_difference_in_changes_between_members_as_percent_of_their_mean_size": 26.1}, "HSE06 against r²SCAN+rVV10": {"on_each_member's_sign": {"agree": 5, "disagree": 0}, "on_each_pair's_order": {"agree": 10, "disagree": 0}, "mean_difference": -130.0, "mean_absolute_difference_as_percent_of_the_mean_size": 28.6, "mean_absolute_difference_in_changes_between_members_as_percent_of_their_mean_size": 31.4}}}, {"quantity": "the defect-pyrochlore phase's energy over the perovskite one's, in meV per formula unit", "methods_and_checks": ["DFT in VASP at 0 K, in small ordered cells, from structures that the learned potential PET-MAD proposed. Each functional has its own relaxations, but for HSE06, which is on the r²SCAN+rVV10 structures. For such cells it has no check against measurements."], "members": [{"member": "Ba", "r²SCAN+rVV10": 1475.0, "PBEsol": 1263.9, "LDA": 1362.4, "HSE06": 1284.7}, {"member": "Ca", "r²SCAN+rVV10": 1531.6, "PBEsol": 1341.6, "LDA": 1432.0, "HSE06": 1397.5}, {"member": "Cd", "r²SCAN+rVV10": 1242.5, "PBEsol": 1054.6, "LDA": 1155.7, "HSE06": 1139.1}, {"member": "Pb", "r²SCAN+rVV10": 353.3, "PBEsol": 254.2, "LDA": 328.1, "HSE06": 115.3}, {"member": "Sr", "r²SCAN+rVV10": 1445.7, "PBEsol": 1250.7, "LDA": 1335.1, "HSE06": 1288.8}], "agreement": {"margin": 1.5, "all methods": {"on_each_member's_sign": {"agree": 5, "disagree": 0}, "on_each_pair's_order": {"agree": 9, "disagree": 1}}, "PBEsol against r²SCAN+rVV10": {"on_each_member's_sign": {"agree": 5, "disagree": 0}, "on_each_pair's_order": {"agree": 10, "disagree": 0}, "mean_difference": -177.0, "mean_absolute_difference_as_percent_of_the_mean_size": 14.6, "mean_absolute_difference_in_changes_between_members_as_percent_of_their_mean_size": 8.9}, "LDA against r²SCAN+rVV10": {"on_each_member's_sign": {"agree": 5, "disagree": 0}, "on_each_pair's_order": {"agree": 10, "disagree": 0}, "mean_difference": -87.0, "mean_absolute_difference_as_percent_of_the_mean_size": 7.2, "mean_absolute_difference_in_changes_between_members_as_percent_of_their_mean_size": 7.7}, "HSE06 against r²SCAN+rVV10": {"on_each_member's_sign": {"agree": 5, "disagree": 0}, "on_each_pair's_order": {"agree": 9, "disagree": 1}, "mean_difference": -165.0, "mean_absolute_difference_as_percent_of_the_mean_size": 13.6, "mean_absolute_difference_in_changes_between_members_as_percent_of_their_mean_size": 12.6}}}]}